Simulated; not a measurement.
{"property": "local vibrational modes of a defect", "host": "wurtzite GaN", "formula": "GaN", "defect": "P on a site of N paired with an interstitial F", "symbol": "P_N–F_i", "charge": "+1", "space_group_of_the_host": "P6_3mc", "series": ["Local modes of an interstitial F paired with another defect, in wurtzite GaN", "Local modes of P_N–F_i in wurtzite GaN, by charge", "Local modes of P_N–F_i(+1) across hosts"], "method": "Every value is calculated by DFT, and not measured, in the plane-wave PAW program VASP 6.6.1, and is in the meta-GGA r²SCAN unless it's under another method's name. The cell has 72 sites, on the lattice of r²SCAN in our DFT code, with one mean-value k-point, a cutoff of 500 eV and the PAW files F_GW_new, Ga_d_GW, N_GW_new and P_GW. Its charge has a uniform background, and its forces no correction for that. Each run began with a rough one in PBEsol, from neutral atoms, whose mismatch in charge can set off a BRMIX warning there. The form and spin that it starts from were the lowest at this charge in HSE06, in a search of many sites, shapes and spins in our DFT code, on an earlier build, in which this charge is stable for some Fermi levels. That leaves out states whose carrier spreads into the host's bands. Such a search misses a lower form in about 4% of cases. r²SCAN relaxed that start, and moved each light atom (P#2 and F#1) by ±0.02 Å along three axes. The other force constants began as the perfect supercell's in r²SCAN, with guessed springs for new bonds. Those that a local mode needs were then calculated, by further moves along it, until at least 95% of it lay along calculated moves. That analysis is by our own code. To compare methods, the screened hybrid HSE06 and the GGAs PBEsol and RPBE were each set to relax the defect in that cell, and to move it there along the highest of those modes, up to three (only the highest of a degenerate set), allowing for a small change in their shape. All keep that one lattice. Each method's own would change its values. There is no dispersion term, spin–orbit coupling, temperature or zero-point expansion of the lattice.", "lab_check": "For modes of heavier atoms, r²SCAN passed a check against 45 measured lines in semiconductors, with none in an oxide. It found no mode for one. Its harmonic values of the rest were 2.0% off on average and 9% at worst, and its changes between defects in one host were 8% off, with the right sign in 269 of the 270 that were over 3%. HSE06 was about 2% off, and PBEsol and RPBE 3 to 4% too low. Over both H and heavier atoms, 45 isotope shifts were 4.6% off. Most of the measured lines were read in abstracts, reviews and tables, and no mode in a gap of the host's bands was among them.", "known_error": "In 95 defects in oxides, nitrides and other crystals with wide gaps, a cell of about twice this size changed local modes by 0.5% on average and 2.6% at most, but for one that relaxed otherwise. A 2×2×2 k-mesh changed those of about 120 defects by 0.2% on average and 3% at most. Harder PAW files at 950 eV changed 115 defects' modes by 0.5% on average and 7% at most. Moving every atom changed three defects' by at most 0.2%. A mode near a band's edge can count as local in one cell and not in another, and one can be missed if it's weakly localised, above all in a gap, or if it lies mostly on a displaced neighbour. Under 1,000 cm⁻¹ HSE06's values, which come from its forces, are now and then rough. ", "definitions": "A local mode here lies outside the perfect crystal's phonon bands (over 1% above their top, or in a gap and 2.5% clear of them), and has at least 30% of its kinetic energy on the light atoms and their neighbours. The defect's other atoms may have modes of their own, which are given apart, and only where they were calculated and lie over 2% above the bands. The point group is that of the atoms within about 3 Å of the defect, to 0.05 Å. Modes that it makes degenerate are given as one, at their mean, since the cell's shape and its k-points can split them, and can lower the point group too. Wavenumbers are harmonic unless they're called anharmonic, and are for each element's commonest isotope. Whether a mode shows in infrared absorption or Raman scattering isn't calculated. A light atom's force constants and own wavenumbers are with every other atom held, along its three principal axes, and aren't lines of a spectrum. Its quartiles are those of the wavenumbers among which its kinetic energy along that axis is shared once all atoms move. Inside the host's bands these are rough, since they rest mostly on the perfect crystal's force constants, and are no sharp lines. A small v is a vacancy.", "structure_in_r²SCAN": {"shape": "One F lies between the sites, with 1 P at 1.67 Å, 1 Ga at 1.94 Å and 2 N at 2.44 to 2.45 Å. One P lies 0.41 Å from a 4-fold site of N, with 1 F at 1.67 Å, 4 Ga at 2.20 to 2.84 Å and 1 N at 2.84 Å. Those two atoms are 1.67 Å apart.", "point_group": "Cs", "atoms_Å": {"F#1": "0.000 0.000 0.000", "P#2": "-0.810 -0.447 1.389", "Ga#3": "-0.794 -0.445 -1.713", "Ga#4": "-2.712 -1.532 1.614", "Ga#5": "-0.842 1.720 1.843", "Ga#6": "1.047 -1.568 1.848", "N#7": "0.843 -1.450 -1.777", "N#8": "-0.836 1.475 -1.770"}, "largest_force_left_eV/Å": 0.008}, "electrons_in_r²SCAN": {"net_spin_μB": 0, "least_gap_within_one_spin_at_the_k_point_eV": 2.98, "energies_of_other_net_spins_above_it_unrelaxed_eV": {"2 μB": 2.7}}, "top_of_the_host's_phonon_bands_in_r²SCAN": "742 cm⁻¹, from the force constants of a perfect cell of 156 sites. Those lack the long-range field of the longest longitudinal optical waves, which may lie higher, or in a gap. Without that field a gap among the optical bands can also close, and a mode in it then isn't listed.", "local_modes": [{"r²SCAN_wavenumber_cm⁻¹": 775, "degeneracy": 1, "lies": "4% above the host's phonon bands, but so near them that the longest longitudinal optical waves, which the cell lacks, may reach it", "motion": "It's shared by F#1 and P#2.", "shares_of_its_kinetic_energy": {"F#1": 0.49, "P#2": 0.16, "N#7": 0.12, "N#8": 0.11}, "moves_for_a_longest_of_1": {"F#1": "0.30 0.16 -0.94", "P#2": "-0.24 -0.13 0.36", "N#7": "-0.19 0.43 0.36", "N#8": "0.26 -0.34 0.33"}, "changes_of_bonds_with_those_moves": {"F#1–P#2": 1.42, "P#2–Ga#4": -0.35, "F#1–Ga#3": -0.68}, "direction_of_F#1's_move": "20° from the c axis", "by_method_cm⁻¹": {"r²SCAN": 775, "HSE06": 800, "PBEsol": 741, "RPBE": 743}, "methods'_range_as_%_of_their_mean": 7.7}, {"r²SCAN_wavenumber_cm⁻¹": 485, "degeneracy": 1, "lies": "in the gap between the host's phonon bands, from 342 to 538 cm⁻¹", "motion": "It mainly stretches Ga#4–P#2.", "shares_of_its_kinetic_energy": {"P#2": 0.62, "F#1": 0.12, "Ga#4": 0.12, "Ga#5": 0.03, "Ga#6": 0.03}, "moves_for_a_longest_of_1": {"F#1": "-0.12 -0.07 -0.56", "P#2": "0.81 0.51 0.27", "Ga#3": "0.02 0.01 0.07", "Ga#4": "-0.26 -0.15 -0.02", "Ga#5": "-0.02 -0.15 -0.01", "Ga#6": "-0.13 0.05 -0.01", "N#7": "0.11 -0.08 -0.14", "N#8": "-0.02 0.14 -0.14"}, "changes_of_bonds_with_those_moves": {"P#2–Ga#4": 1.22, "P#2–Ga#5": -0.7, "P#2–Ga#6": -0.61, "F#1–Ga#3": -0.62}, "direction_of_P#2's_move": "74° from the c axis", "by_method_cm⁻¹": {"r²SCAN": 485, "HSE06": 488, "PBEsol": 472, "RPBE": 479}, "methods'_range_as_%_of_their_mean": 3.2}, {"r²SCAN_wavenumber_cm⁻¹": 473, "degeneracy": 1, "lies": "in the gap between the host's phonon bands, from 342 to 538 cm⁻¹", "motion": "P#2 moves to and fro between Ga#5 and Ga#6, lengthening one distance as it shortens the other: an asymmetric stretch.", "shares_of_its_kinetic_energy": {"P#2": 0.73, "Ga#6": 0.12, "Ga#5": 0.11}, "moves_for_a_longest_of_1": {"F#1": "-0.03 0.07 0.03", "P#2": "-0.52 0.85 -0.01", "Ga#5": "0.03 -0.26 -0.04", "Ga#6": "0.21 -0.16 0.04"}, "changes_of_bonds_with_those_moves": {"P#2–Ga#5": -1.1, "P#2–Ga#6": 1.14}, "direction_of_P#2's_move": "89° from the c axis", "by_method_cm⁻¹": {"r²SCAN": 473, "HSE06": 472, "PBEsol": 458, "RPBE": 461}, "methods'_range_as_%_of_their_mean": 3.4}, {"r²SCAN_wavenumber_cm⁻¹": 406, "degeneracy": 1, "lies": "in the gap between the host's phonon bands, from 342 to 538 cm⁻¹", "motion": "It's shared by F#1 and P#2.", "shares_of_its_kinetic_energy": {"F#1": 0.44, "P#2": 0.25, "Ga#3": 0.17, "Ga#6": 0.03, "Ga#5": 0.03}, "moves_for_a_longest_of_1": {"F#1": "0.67 0.36 0.65", "P#2": "0.11 0.06 0.58", "Ga#3": "-0.11 -0.07 -0.30", "Ga#5": "0.00 -0.11 -0.05", "Ga#6": "-0.10 0.06 -0.06", "N#7": "-0.13 0.06 0.10", "N#8": "-0.01 -0.14 0.10"}, "changes_of_bonds_with_those_moves": {"F#1–P#2": 0.29, "P#2–Ga#4": 0.11, "P#2–Ga#5": -0.3, "P#2–Ga#6": -0.31, "F#1–Ga#3": 1.25}, "direction_of_F#1's_move": "49° from the c axis"}], "light_atoms_in_r²SCAN": [{"atom": "P#2", "neighbours_Å": {"F#1": 1.67, "Ga#4": 2.201, "Ga#5": 2.215, "Ga#6": 2.217}, "principal_axes": [{"axis": "-0.79 -0.44 0.43", "force_constant_eV/Å²": 27.6, "own_wavenumber_cm⁻¹": 492, "quartiles_cm⁻¹": [190, 490, 610]}, {"axis": "-0.48 0.88 0.02", "force_constant_eV/Å²": 21.3, "own_wavenumber_cm⁻¹": 432, "quartiles_cm⁻¹": [470, 470, 470]}, {"axis": "0.38 0.19 0.90", "force_constant_eV/Å²": 17.5, "own_wavenumber_cm⁻¹": 392, "quartiles_cm⁻¹": [180, 410, 490]}]}, {"atom": "F#1", "neighbours_Å": {"P#2": 1.67, "Ga#3": 1.94}, "angle_between_them_°": 118, "principal_axes": [{"axis": "-0.23 -0.12 0.97", "force_constant_eV/Å²": 28.6, "own_wavenumber_cm⁻¹": 640, "quartiles_cm⁻¹": [490, 720, 770]}, {"axis": "-0.87 -0.43 -0.26", "force_constant_eV/Å²": 7.24, "own_wavenumber_cm⁻¹": 322, "quartiles_cm⁻¹": [160, 270, 410]}, {"axis": "-0.44 0.90 0.01", "force_constant_eV/Å²": 4.9, "own_wavenumber_cm⁻¹": 265, "quartiles_cm⁻¹": [230, 250, 270]}]}], "bonds_by_method_Å": {"F#1–P#2": {"r²SCAN": 1.67, "HSE06": 1.656, "PBEsol": 1.691, "RPBE": 1.699}}, "host_crystal": {"primitive_cell_Å": ["3.1839 0.0000 0.0000", "-1.5920 2.7574 0.0000", "0.0000 0.0000 5.1846"], "supercell_matrices": {"72 sites": [[-2, 1, 1], [2, -1, 1], [3, 3, 1]]}}, "run_times": ["r²SCAN relaxation, force constants and local modes, in VASP, in the small cell (73 atoms): 2,422 s on 16 vCPUs (AMD EPYC).", "HSE06 relaxation and displacements, in VASP, in the small cell (73 atoms): 2,976 s on 32 vCPUs (AMD EPYC).", "PBEsol relaxation and displacements, in VASP, in the small cell (73 atoms): 513 s on 16 vCPUs (AMD EPYC).", "RPBE relaxation and displacements, in VASP, in the small cell (73 atoms): 626 s on 16 vCPUs (Intel Xeon).", "r²SCAN single point at another spin, in VASP, in the small cell (73 atoms): 209 s on 16 vCPUs (AMD EPYC)."]}